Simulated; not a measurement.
{"material": "amorphous Si₉₂Ti₈ oxynitride with 26% N", "family": "silicate, aluminate and oxynitride glasses", "design": {"Al": 0, "Mg": 0, "Sr": 0, "La": 0, "Y": 0, "Sc": 0, "Ta": 0, "Ti": 8, "nitrogen": 26}, "nominal_atomic_percent": {"Si": 33.21, "Ti": 2.89, "O": 47.28, "N": 16.61}, "method": "One small cell of this glass, which a learned potential quenched from the melt. r²SCAN in the DFT code relaxed the atoms without spin, in a cell whose volume the potential had set, and HSE06 was run on the result. A gap lies between a cell's highest filled and lowest empty levels at Γ, so tail and defect states count. The formation energy is from the elements' crystals and O₂ and N₂ molecules, with no correction. The quench is many orders of magnitude faster than any real melt's, and the glass has no hydrogen or pores, so a deposited film may be denser or lighter. This composition may crystallise, unmix or lose nitrogen when it is really melted.", "check_against_measurements": "None of these values has been checked against measurements.", "atoms_in_the_cell": {"N": 14, "O": 39, "Si": 27, "Ti": 3}, "shows_crystalline_order": false, "formation_energy_ev_per_atom": -2.365, "r2scan_gap_ev": 1.905, "hse06_gap_ev": 3.049, "relaxation": {"converged": true, "steps": 10, "energy_change_ev": -0.194, "largest_force_left_ev_per_angstrom": 0.033}, "structure_from_the_learned_potential": {"cubic_cell_side_angstrom": 10.352, "positions_angstrom": {"N": [[2.49, 7.211, 8.289], [4.269, 5.438, 3.84], [0.902, 9.146, 1.541], [5.078, 1.243, 7.327], [7.597, 5.083, 8.602], [4.888, 1.309, 4.508], [3.356, 4.526, 8.994], [6.458, 5.524, 0.887], [6.611, 3.783, 4.068], [0.413, 3.107, 5.252], [5.761, 2.692, 1.987], [8.547, 4.94, 5.862], [3.364, 8.757, 0.286], [8.988, 7.322, 1.846]], "O": [[7.485, 1.286, 3.727], [1.64, 4.647, 3.305], [8.364, 9.882, 5.529], [3.636, 4.603, 1.485], [5.859, 8.25, 1.225], [4.218, 3.551, 5.905], [6.955, 3.055, 7.077], [9.74, 6.529, 9.261], [10.077, 4.2, 7.88], [1.104, 9.459, 9.259], [5.48, 9.353, 8.963], [3.559, 5.979, 6.52], [0.145, 2.671, 2.345], [0.04, 1.234, 0.209], [5.19, 6.487, 8.837], [0.905, 5.808, 6.202], [9.333, 4.614, 3.458], [3.898, 2.353, 0.115], [8.989, 9.754, 2.951], [9.167, 9.231, 10.227], [10.267, 0.804, 6.837], [6.399, 2.109, 9.605], [2.49, 6.887, 2.17], [7.094, 6.081, 3.46], [2.577, 1.609, 6.24], [7.774, 0.705, 7.833], [4.9, 9.231, 6.144], [5.991, 5.423, 6.258], [9.063, 8.749, 7.749], [1.191, 0.252, 4.674], [5.297, 0.315, 0.871], [2.131, 8.192, 5.742], [2.991, 9.115, 3.359], [7.411, 7.484, 9.631], [0.464, 8.15, 3.863], [3.181, 9.776, 8.027], [1.597, 3.419, 0.356], [6.459, 9.252, 3.807], [9.479, 3.873, 0.018]], "Si": [[6.164, 2.22, 3.593], [5.387, 1.896, 0.536], [6.565, 1.795, 8.005], [9.266, 4.931, 9.113], [7.926, 4.858, 4.232], [1.636, 9.063, 4.456], [4.72, 9.951, 7.632], [5.064, 9.208, 0.216], [8.901, 7.978, 9.209], [0.18, 2.788, 0.708], [2.465, 8.461, 1.746], [10.198, 4.508, 6.28], [6.579, 6.058, 9.6], [4.17, 1.956, 6.011], [3.708, 5.969, 8.422], [2.081, 6.843, 6.642], [2.947, 5.431, 2.765], [2.525, 8.751, 9.077], [9.936, 8.495, 2.51], [7.253, 4.646, 6.973], [0.234, 9.966, 0.169], [7.862, 10.111, 4.019], [4.594, 5.056, 5.477], [1.004, 1.483, 5.784], [3.128, 3.783, 0.064], [0.33, 3.711, 3.583], [8.908, 10.222, 7.021]], "Ti": [[5.705, 4.617, 2.43], [4.826, 9.753, 4.411], [7.231, 7.088, 1.845]]}}, "structure_relaxed_by_dft": {"cubic_cell_side_angstrom": 10.352, "positions_angstrom": {"N": [[2.484, 7.238, 8.27], [4.266, 5.411, 3.836], [0.872, 9.114, 1.535], [5.071, 1.273, 7.371], [7.608, 5.089, 8.597], [4.95, 1.287, 4.54], [3.256, 4.557, 8.998], [6.456, 5.518, 0.861], [6.64, 3.788, 4.058], [0.411, 3.103, 5.239], [5.776, 2.691, 2.009], [8.542, 4.938, 5.863], [3.351, 8.771, 0.294], [9.017, 7.205, 1.824]], "O": [[7.566, 1.313, 3.725], [1.644, 4.612, 3.255], [8.45, 9.901, 5.515], [3.676, 4.611, 1.472], [5.867, 8.277, 1.254], [4.221, 3.544, 5.892], [6.945, 3.058, 7.084], [9.748, 6.541, 9.226], [10.088, 4.201, 7.867], [1.071, 9.458, 9.26], [5.468, 9.397, 8.995], [3.543, 5.958, 6.533], [0.075, 2.659, 2.355], [0.008, 1.223, 0.223], [5.184, 6.48, 8.811], [0.9, 5.81, 6.184], [9.366, 4.671, 3.481], [3.958, 2.389, 0.06], [8.931, 9.657, 2.911], [9.146, 9.217, 10.242], [10.306, 0.82, 6.871], [6.444, 2.076, 9.63], [2.5, 6.874, 2.159], [7.089, 6.075, 3.439], [2.593, 1.586, 6.2], [7.789, 0.72, 7.809], [4.847, 9.302, 6.163], [5.976, 5.414, 6.263], [9.084, 8.764, 7.75], [1.141, 0.233, 4.67], [5.259, 0.337, 0.928], [2.116, 8.194, 5.721], [2.942, 9.12, 3.346], [7.399, 7.494, 9.617], [0.428, 8.104, 3.86], [3.155, 9.82, 8.055], [1.629, 3.344, 0.431], [6.453, 9.32, 3.874], [9.517, 3.892, 0.008]], "Si": [[6.231, 2.222, 3.589], [5.405, 1.903, 0.551], [6.583, 1.804, 8.028], [9.282, 4.936, 9.101], [7.936, 4.873, 4.232], [1.592, 9.046, 4.435], [4.696, 9.992, 7.678], [5.061, 9.228, 0.258], [8.894, 7.978, 9.199], [0.174, 2.781, 0.72], [2.449, 8.448, 1.748], [10.192, 4.507, 6.272], [6.572, 6.059, 9.583], [4.187, 1.956, 6.028], [3.691, 5.972, 8.419], [2.076, 6.845, 6.628], [2.957, 5.41, 2.747], [2.508, 8.763, 9.088], [9.917, 8.415, 2.485], [7.248, 4.647, 6.975], [0.207, 9.96, 0.175], [7.895, 10.126, 4.025], [4.587, 5.052, 5.466], [1.007, 1.479, 5.778], [3.132, 3.778, 0.058], [0.318, 3.717, 3.562], [8.937, 10.238, 7.025]], "Ti": [[5.717, 4.633, 2.421], [4.819, 9.763, 4.419], [7.263, 7.069, 1.812]]}}, "run_times": ["a learned potential's quench at 7 K/ps in LAMMPS, 4 melts to a run, 4 runs (396 to 399 atoms): 3,130 to 5,425 s each on 4 vCPUs (AMD EPYC, Intel Xeon).", "a learned potential's quench of 6 small cells in LAMMPS (83 atoms): 300 s on 4 vCPUs (AMD EPYC).", "r²SCAN relaxation, 6 runs (78 to 83 atoms): 28 to 103 s each on 16 vCPUs (AMD EPYC, Intel Xeon).", "r²SCAN single point, 6 runs (78 to 83 atoms): 6 to 8 s each on 16 vCPUs (AMD EPYC).", "HSE06 single point, 6 runs (78 to 83 atoms): 13 to 22 s each on 16 vCPUs (AMD EPYC, Intel Xeon)."]}